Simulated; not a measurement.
{"reaction": "ScBr3 + Al(CH3)3 → Sc(CH3)Br2 + Al(CH3)2Br", "what": "Exchange of ligands in the gas: Br on Sc changes places with CH3 on the Al of Al(CH3)3.", "about": "One reaction of two uncharged molecules in the gas. The first is a precursor for atomic layer or chemical vapour deposition, a fragment of one or the product of its earlier exchanges, and the other a co-reactant, etchant, by-product or radical that it may meet. Such reactions run where doses overlap, and are only analogues of those on a surface. The reaction was listed by rule, so the same pair may react faster in another way, and its molecules may never have been made. Each is taken as a monomer, though some, such as BH3 and many of Al's, dimerise. Formulas show which atoms are joined, and no multiple bonds.", "method": {"program": "PySCF 2.15.1, in Gaussian basis sets with density fitting. Elements beyond Kr have scalar-relativistic core potentials, and lighter ones no relativity.", "search": "The learned potential OrbMol-v2 searched each molecule's shapes, conformers and spins. It sought the path from random guesses with the bonds half made, and by drawing the free molecules together, and followed each saddle down on both sides. Isomers of one complex are taken to interconvert freely.", "structures": "The lowest few forms of each molecule and the lowest path's saddles were relaxed in ωB97X-D3(BJ), in def2-TZVP with def2-SVP on C and H. So were that path's intermediates, and the reactants' complex and the deepest one where the potential binds them by over 34 kJ/mol, in one whole spin. That functional also gave the harmonic vibrations (by finite differences), the dipoles, the Mayer bond orders and the Hirshfeld charges, whose free atoms are spherical, spin-restricted Hartree–Fock ones.", "energies": "Single points on those structures in def2-TZVPD, with no counterpoise correction. ωB97M-V is the main method, and each molecule has the spin that is lowest in it. Open shells are unrestricted, and so is a singlet saddle, pair's complex or molecule with a partly filled d shell, where ωB97X-D3(BJ) finds that lower. Those states were tested for stability only in that functional, from which the others start. The d⁰ molecules of Cr, Ru and Os were tested too, unless a doubt says otherwise, but are taken as open shells only where all four functionals prefer that by 8 kJ/mol or more, since exact exchange favours it. Other singlet molecules are restricted and untested. r²SCAN has no exact exchange, and usually puts barriers too low. Spin–orbit coupling is left out, but for the levels of free O, OH and halogen atoms, which are from separate first-order PBE0 runs in our DFT code.", "CCSD(T)": "On restricted Hartree–Fock orbitals with a frozen core, in def2-TZVPP, plus MP2's change on going to def2-QZVPP. It isn't extrapolated to a complete basis. Transition metals' outer s and p shells, and the d shells of Ga to Br and In to I, are correlated in these valence bases with no counterpoise correction, which overbinds their saddles and complexes (by up to 26 kJ/mol, or 39%, in a few tests in MP2).", "thermal_terms": "Ideal gases at 1 bar, of rigid rotors with unscaled harmonic vibrations, each in one conformer. The entropy of modes under about 100 cm⁻¹ is damped by Grimme's formula. All the methods share these terms.", "rates": "Transition-state theory from the free reactants over each saddle, with Eckart's tunnelling. That is in series with their meeting, as hard spheres 5 Å across, and with the products' parting, by detailed balance with such a meeting (or for a single product, with its falling apart at kT/h). They're forward rates, in the limit of high pressure, with any complex in a steady state. An error of 10 kJ/mol changes one eightfold at 300 °C. The shared entropies' error can be tenfold too, and isn't in the spread."}, "known_errors": ["Against measurements on small molecules, ωB97M-V missed three of our five marks. Its reaction enthalpies are off by 7 kJ/mol on average (8%) in 27 cases with no transition metal, which passed, and by 20 (24%) in 14 with one, which missed. Its 16 rates of abstraction are off threefold on average, which passed. Its 12 other rates are off twentyfold, and their changes between like cases by 106%, which missed. The worst are its only two of transition metals: Ti(NMe2)4 with NH3 is ten million times too slow, for no known reason, and Fe(CO)4 with H2, which changes spin, 20,000 times too fast. Its 20 activation energies are off by 7 kJ/mol (42%), which missed. In that order CCSD(T), which lacks that Ti case, is off by 6%, 16%, elevenfold, eightfold and 21%. Four more cases have no calculated rate. Nearly all the rates are of silanes and germanes, and none is of Mo, W, Ru, Rh or Ir, nor of an exchange between centres, a silylation, an addition to an oxo or a transfer of O.", "In 47 random cases with a rate, most of them small, a separate search from other random starts gave one over ten times higher in 1 (2%), by 300,000 times, and over ten times lower in 2.", "DFT refines only the potential's lowest saddle for a stage, unless that fails. "], "molecules": {"ScBr3": {"spin": "singlet", "reacting_bonds": ["Sc–Br 2.41 Å, order 1.12"], "charges_e": ["Sc +0.59"], "dipole_D": 0.01, "symmetry_number": 6}, "Al(CH3)3": {"spin": "singlet", "reacting_bonds": ["Al–C 1.96 Å, order 1.05"], "dipole_D": 0.01, "symmetry_number": 6}, "Sc(CH3)Br2": {"spin": "singlet", "reacting_bonds": ["Sc–C 2.13 Å, order 1.09"], "charges_e": ["Sc +0.67"], "dipole_D": 1.66, "symmetry_number": 2}, "Al(CH3)2Br": {"spin": "singlet", "reacting_bonds": ["Al–Br 2.27 Å, order 1.12"], "charges_e": ["Al +0.55"], "dipole_D": 2.3, "symmetry_number": 2}}, "reaction_enthalpy_at_298_K_kJ_mol": {"ωB97M-V": 40.8, "PW6B95-D3(BJ)": 46.1, "PBE0-D3(BJ)": 44.4, "r²SCAN-D4": 47.4, "CCSD(T)": 47.2, "range": "6.6 kJ/mol, 15% of their mean size", "signs": "agree"}, "of_which_zero_point_kJ_mol": -2.7, "reaction_entropy_at_298_K_J_mol_K": 27.2, "ωB97M-V_reaction_free_energy_at_1_bar_kJ_mol": {"100 °C": 30.5, "200 °C": 27.4, "300 °C": 24.3, "400 °C": 21.2}, "paths": [{"whole_spin": "singlet", "tries": 64, "path": "The lowest found. A lower one may exist.", "stages": [{"no_barrier": "On the potential the free reactants can fall together into an intermediate with both the old and the new bonds with no barrier. ωB97X-D3(BJ) single points at 24 places on that approach, from +2 to -180 kJ/mol over those molecules in their lowest spins, show none over 4 kJ/mol, though one between two of them wouldn't show, and that functional and basis tend to bind more than ωB97M-V does."}, {"no_barrier": "On the potential the free products can fall together into an intermediate with both the old and the new bonds with no barrier. ωB97X-D3(BJ) single points at 23 places on that approach, from +2 to -228 kJ/mol over those molecules in their lowest spins, show none over 4 kJ/mol, though one between two of them wouldn't show, and that functional and basis tend to bind more than ωB97M-V does."}], "lowest_complexes_found": [{"what": "an intermediate with both the old and the new bonds", "enthalpy_over_the_free_reactants_at_298_K_kJ_mol": {"ωB97M-V": -138.7, "PW6B95-D3(BJ)": -141.9, "PBE0-D3(BJ)": -145.2, "r²SCAN-D4": -142.3, "range": "6.5 kJ/mol, 5% of their mean size", "signs": "agree"}, "entropy_at_298_K_J_mol_K": -174.7, "parting": ["Sc–Br 2.53 Å, order 0.75", "Al–C 2.09 Å, order 0.62"], "forming": ["Sc–C 2.25 Å, order 0.61", "Al–Br 2.51 Å, order 0.47"], "charge_on_the_first_reactants_atoms_e": -0.05}, {"what": "the reactants' complex", "enthalpy_over_the_free_reactants_at_298_K_kJ_mol": {"ωB97M-V": -81.6, "PW6B95-D3(BJ)": -80.9, "PBE0-D3(BJ)": -84.4, "r²SCAN-D4": -84.0, "range": "3.5 kJ/mol, 4% of their mean size", "signs": "agree"}, "entropy_at_298_K_J_mol_K": -149.9, "parting": ["Sc–Br 2.43 Å, order 1.07", "Al–C 1.99 Å, order 0.90"], "forming": ["Sc–C 2.42 Å, order 0.49", "Al–Br 5.41 Å, order 0.00"], "charge_on_the_first_reactants_atoms_e": -0.3}]}], "rates": {"no_saddle": "The methods enter only by the reaction's free energy, so their agreement says nothing of the rate's error.", "°C": [100, 200, 300, 400], "log10_rate_constant_cm3_per_molecule_and_s": {"ωB97M-V": [-13.9, -12.6, -11.7, -11.1], "PW6B95-D3(BJ)": [-14.6, -13.2, -12.2, -11.6], "PBE0-D3(BJ)": [-14.4, -13.0, -12.1, -11.4], "r²SCAN-D4": [-14.8, -13.3, -12.4, -11.7], "CCSD(T)": [-14.8, -13.3, -12.3, -11.6], "range": [0.9, 0.7, 0.7, 0.6]}, "ωB97M-V_log10_chance_per_collision": [-4.3, -3.1, -2.3, -1.7], "ωB97M-V_limited_at_300_°C_by": "the products' parting, so this is only a ceiling, and the need to line up can make the real rate far lower"}, "doubts": ["Some of these results are doubtful; see the notes after them."], "notes_on_the_results": {"doubts": ["At 100 °C and 1 bar a complex's free energy in ωB97M-V is 74 kJ/mol under both the free reactants' and the products'. So once collisions have cooled it the pair can be held there, and the products may come far more slowly than this rate, which counts only free reactants."]}, "run_times": ["search over shapes, conformers and spins, with the learned potential OrbMol-v2, 4 runs (4 to 13 atoms): 17 to 26 s each on 4 vCPUs (AMD EPYC, Intel Xeon).", "ωB97X-D3(BJ) relaxations and vibrations, and single points in four functionals, in PySCF, 2 runs (4 to 7 atoms): 132 to 161 s each on 8 vCPUs (AMD EPYC).", "ωB97X-D3(BJ) relaxations and vibrations, and single points in four functionals, in PySCF, 2 runs (10 to 13 atoms): 243 to 320 s each on 4 vCPUs (AMD EPYC).", "search for a reaction's path, with the learned potential OrbMol-v2 (17 atoms): 486 s on 16 vCPUs (AMD EPYC).", "ωB97X-D3(BJ) single points along a path, in PySCF, 2 runs (17 atoms): 538 to 656 s each on 16 vCPUs (AMD EPYC).", "ωB97X-D3(BJ) relaxation of a complex, its vibrations, and single points in four functionals, in PySCF, 2 runs (17 atoms): 1,549 to 2,046 s each on 16 vCPUs (AMD EPYC).", "CCSD(T) in a triple-zeta basis, and MP2 in that and a quadruple-zeta one, in PySCF, 4 runs (4 to 13 atoms): 346 to 657 s each on 8 vCPUs (AMD EPYC)."]}